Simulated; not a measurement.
{"material": "I4₁/amd YSi₂(001) on P6₃/mmc WS₂(0001)", "family": "metals on semiconductors and insulators", "design": {"substrate": "WS2", "film": "YSi2", "fit": 1}, "method": "One abrupt interface between two stoichiometric slabs in vacuum, at 0 K, with the film strained to the substrate. Indices are on the axes of each space group's standard setting. Each crystal was relaxed beforehand in r²SCAN+rVV10 in VASP. The learned potential PET-MAD ranked its faces and endings, and with D3 chose the arrangement, and but for magnetic metals and some other magnets set the film's thinning and inner displacements and each slab's far face, which DFT holds as they are. r²SCAN+rVV10 in our DFT code (PAW, 480 eV, dipole correction) relaxed up to 6 Å on each side of the interface, and the same atoms of each slab alone, for up to three pairs of endings. The values are those of the pair with the highest work of separation less the cost of its two cuts, which is the potential's less what the bare slabs gain in DFT. Band edges are those of the unstrained bulk crystals in HSE06, plus any spin–orbit shift from r²SCAN in VASP, lined up by the atoms' potentials in each slab's middle, and followed to the interface along any field there.", "check_against_measurements": {"summary": "The barriers were compared with published measurements on 249 pairs, whatever face was measured and with a pair's two barriers related by its measured gap, and were 0.45 eV off for electrons and 0.53 for holes (root mean square), with the largest misses on wide gaps. Their differences between two substrates under one metal beat predicting none, though for electrons only narrowly without the gaps of over 5 eV, but those between two metals on one substrate didn't: they were 0.44 eV off against 0.38, though 70% of those measured at 0.2 eV or more had the right sign. The works were compared with those of 62 pairs, mostly from liquid drops on ceramics or glass and then raised by 28% (the median by which the solid metals' calculated surface energies exceed their liquids' measured surface tensions), and were 0.76 J/m² too high on average, most of all on nitrides, SiC and diamond, and their differences were worse than predicting none (1.04 against 0.54 J/m²). The dipole is unchecked. Where two metals' barriers were calculated to differ by 0.65 eV or more, the measured difference was typically a third of that, so a ranking of metals is the calculation's, and may not hold in real contacts. The 25 electron barriers that were calculated at 0.6 eV or less, with 1.5 eV or more for holes, were 0.5 eV too low on average. About a fifth of the library was added after this comparison: most of its magnets, ordered alloys and semimetals, every crystal of over 24 atoms, and those with Pr, Nd or a noble gas. Eleven electron barriers with those metals, seven of them Cr's, were then 0.77 eV off, or 0.43 without Cr on BN, which was 2.2 eV too low. Three more were stopped unfinished.", "properties": {"electron barrier": {"bar": "missed, with an error in a change of substrate of 0.63 eV, against a bar of 0.40 and 1.31 for predicting no change", "least_change_taken_as_resolved": "0.65 eV"}, "hole barrier": {"bar": "missed, with an error in a change of substrate of 0.80 eV, against a bar of 0.40 and 1.71 for predicting no change", "least_change_taken_as_resolved": "0.8 eV"}}, "failed": {"a barrier's change between two metals on one substrate": "an error of 0.44 eV, against a bar of 0.40 and 0.38 for predicting no change", "work of separation": "an error in a change of 1.04 J/m², against a bar of 0.45 and 0.54 for predicting no change"}}, "known_limit": "Against measurements of liquid metals on crystals with a gap, this method's works of separation did worse than predicting no change. They are those of ideal, clean faces, and can be many times the measured ones, above all on diamond, SiC and nitrides.", "warnings": ["Nothing tests how far the two crystals would react in time, or whether this interface could be grown. Other faces, endings or oxygen contents can give very different values."], "substrate": {"formula": "WS2", "space_group": "P6_3/mmc", "lattice_lengths_A": [3.167, 3.167, 12.419], "face": "(0001)", "cells_in_the_ending": 1, "outer_planes_before_relaxing": "S, W at 1.6 Å", "on_the_relaxed_bare_face": "each element's outermost atom lies at a depth of 0.0 Å for S and 1.6 Å for W", "hse06_gap_eV": 1.5, "r2scan_rvv10_gap_without_spin_orbit_coupling_eV": 1.11, "spin_orbit_coupling_included": true, "bare_ionisation_energy_eV": 5.46, "bare_electron_affinity_eV": 3.95}, "film": {"formula": "YSi2", "space_group": "I4_1/amd", "lattice_lengths_A": [3.953, 3.953, 14.593], "face": "(001)", "cells_in_the_ending": 1, "outer_planes_before_relaxing": "Si, Y at 1.2 Å, Si at 2.4 Å", "on_the_relaxed_bare_face": "each element's outermost atom lies at a depth of 0.0 Å for Si and 1.1 Å for Y", "note": "The lattice lengths are the unstrained crystal's, and the bare levels the strained film's.", "bare_work_function_eV": 4.54}, "fit": "5 cells of YSi₂(001) on 9 of WS₂(0001), with [1-10] along [1-100], in 78.2 Å² and 168 atoms; the film is strained by +2.0% and −1.9% in the plane and +0.1% along its normal", "values": {"electron_barrier_eV": 0.54, "hole_barrier_eV": 0.96, "work_of_separation_J_per_m2": 0.33, "shortest_distance_across_A": 3.0, "interface_dipole_eV": 0.05}, "standard_errors": {}, "definitions": {"electron_barrier_eV": "The substrate's conduction edge less the Fermi level.", "hole_barrier_eV": "The Fermi level less the substrate's valence edge.", "work_of_separation_J_per_m2": "The energy to part the interface into two relaxed slabs, with the film still strained.", "shortest_distance_across_A": "The shortest distance between an atom of the substrate and one of the film.", "interface_dipole_eV": "How far joining raises the film's levels against the substrate's, from where a common vacuum level puts them."}, "search": ["the learned potential PET-MAD, with D3's dispersion, relaxed 32 placings, and has a work of separation of 0.54 J/m² for this one", "WS₂ ends, before relaxing and in one cell of its face, in S, W at 1.6 Å", "YSi₂ ends, before relaxing and in one cell of its face, in Si, Y at 1.2 Å, Si at 2.4 Å"], "other_endings": [], "bonding": "shortest distance across 3.00 Å (Si–S, the film's atom first); contacts within 1.17 times their covalent radii and 0.7 Å of both atoms' shortest: none", "structure": {"cell_A": [[0.0, 5.486, 0.0], [-14.253, -2.743, 0.0], [0.0, 0.0, 50.4]], "symbols": "S W S S W S S W S S W S S W S S W S S W S S W S S W S S W S S W S S W S S W S S W S S W S S W S S W S S W S S W S S W S S W S S W S S W S S W S S W S S W S S W S S W S S W S S W S S W S S W S S W S S W S S W S S W S Si Y Si Si Y Si Si Y Si Si Y Si Si Y Si Si Y Si Si Y Si Si Y Si Si Y Si Si Y Si Si Y Si Si Y Si Si Y Si Si Y Si Si Y Si Si Y Si Si Y Si Si Y Si Si Y Si Si Y Si", "substrate_atoms": 108, "positions_from_the_learned_potential_A": [[-11.08, 0.91, 6.54], [-12.67, 1.83, 8.1], [-11.09, 0.91, 9.67], [-12.67, 1.83, 12.72], [-11.09, 0.91, 14.28], [-12.67, 1.83, 15.84], [-11.09, 0.91, 18.93], [-12.67, 1.83, 20.49], [-11.09, 0.91, 22.05], [-12.66, 1.83, 25.1], [-11.08, 0.91, 26.68], [-12.67, 1.83, 28.22], [-7.92, 0.91, 6.54], [-9.5, 1.83, 8.1], [-7.92, 0.91, 9.67], [-9.5, 1.83, 12.72], [-7.92, 0.91, 14.28], [-9.5, 1.83, 15.84], [-7.92, 0.91, 18.93], [-9.5, 1.83, 20.49], [-7.92, 0.91, 22.05], [-9.5, 1.83, 25.1], [-7.93, 0.92, 26.67], [-9.5, 1.83, 28.25], [-9.5, 3.66, 6.54], [-11.09, -0.92, 8.1], [-9.5, 3.66, 9.67], [-11.09, -0.91, 12.72], [-9.5, -1.83, 14.28], [-11.09, -0.91, 15.84], [-9.5, -1.83, 18.93], [-11.09, -0.91, 20.49], [-9.5, -1.83, 22.05], [-11.08, -0.91, 25.1], [-9.51, 3.65, 26.68], [-11.1, -0.91, 28.25], [-4.75, 0.91, 6.54], [-6.34, 1.83, 8.1], [-4.75, 0.91, 9.67], [-6.33, 1.83, 12.72], [-4.75, 0.91, 14.28], [-6.33, 1.83, 15.84], [-4.75, 0.91, 18.93], [-6.33, 1.83, 20.49], [-4.75, 0.91, 22.05], [-6.33, 1.83, 25.11], [-4.74, 0.91, 26.68], [-6.33, 1.83, 28.21], [-6.33, 3.66, 6.54], [-7.92, -0.92, 8.1], [-6.33, 3.66, 9.67], [-7.92, -0.91, 12.72], [-6.33, 3.66, 14.28], [-7.92, -0.91, 15.84], [-6.33, 3.66, 18.93], [-7.92, -0.91, 20.49], [-6.33, 3.66, 22.05], [-7.92, -0.92, 25.11], [-6.33, 3.66, 26.67], [-7.92, -0.91, 28.23], [-1.58, 0.91, 6.54], [-3.17, 1.83, 8.1], [-1.58, 0.91, 9.67], [-3.17, 1.83, 12.72], [-1.58, 0.91, 14.28], [-3.17, 1.83, 15.84], [-1.58, 0.91, 18.93], [-3.17, 1.83, 20.49], [-1.58, 0.91, 22.05], [-3.17, 1.83, 25.1], [-1.59, 0.91, 26.67], [-3.17, 1.83, 28.26], [-3.17, 3.66, 6.54], [-4.75, 4.57, 8.1], [-3.17, 3.66, 9.67], [-4.75, 4.57, 12.72], [-3.17, 3.66, 14.28], [-4.75, 4.57, 15.84], [-3.17, 3.66, 18.93], [-4.75, 4.57, 20.49], [-3.17, 3.66, 22.05], [-4.75, 4.57, 25.11], [-3.17, 3.65, 26.68], [-4.75, -0.91, 28.24], [-12.67, -1.83, 6.54], [-0.0, 1.83, 8.1], [-12.67, -1.83, 9.67], [-0.0, 1.83, 12.72], [-12.67, -1.83, 14.28], [-0.0, 1.83, 15.84], [-12.67, -1.83, 18.93], [-0.0, 1.83, 20.49], [-12.67, -1.83, 22.05], [-0.0, 1.83, 25.1], [-12.66, -1.83, 26.67], [-0.0, 1.83, 28.21], [-14.25, 0.91, 6.54], [-1.58, 4.57, 8.1], [-14.25, 0.91, 9.67], [-1.58, 4.57, 12.72], [-0.0, 3.66, 14.28], [-1.58, 4.57, 15.84], [-0.0, 3.66, 18.93], [-1.58, 4.57, 20.49], [-0.0, 3.66, 22.05], [-1.59, 4.57, 25.1], [-0.0, 3.66, 26.66], [-1.58, 4.57, 28.24], [-10.45, 0.52, 43.86], [-7.6, 0.52, 42.76], [-10.45, 0.53, 41.57], [-9.02, 1.89, 40.32], [-9.02, -0.85, 39.13], [-9.02, 1.89, 38.01], [-7.6, 0.52, 36.76], [-10.45, 0.52, 35.63], [-7.6, 0.52, 34.45], [-9.03, -0.85, 33.2], [-9.03, 1.89, 31.94], [-8.97, -0.86, 30.89], [-1.9, 3.26, 43.86], [-13.3, 0.52, 42.76], [-1.9, 3.27, 41.57], [-0.47, 4.64, 40.32], [-0.47, 1.89, 39.13], [-0.47, 4.64, 38.01], [-13.3, 0.52, 36.76], [-1.9, 3.26, 35.63], [-13.29, 0.52, 34.45], [-0.47, 1.89, 33.2], [-0.48, 4.63, 32.0], [-0.44, 1.88, 30.86], [-13.3, -2.23, 43.86], [-10.45, 3.26, 42.76], [-13.3, -2.22, 41.57], [-11.87, -0.85, 40.32], [-11.87, 1.89, 39.13], [-11.87, -0.85, 38.01], [-10.45, 3.26, 36.76], [-13.3, -2.22, 35.63], [-10.45, 3.26, 34.45], [-11.87, 1.89, 33.2], [-11.86, -0.85, 31.96], [-11.93, 1.89, 30.87], [-7.6, 3.26, 43.86], [-4.75, 3.26, 42.76], [-7.6, 3.27, 41.57], [-6.17, -0.85, 40.32], [-6.17, 1.89, 39.13], [-6.17, -0.85, 38.01], [-4.75, 3.26, 36.76], [-7.6, 3.26, 35.63], [-4.74, 3.25, 34.45], [-6.17, 1.89, 33.21], [-6.17, -0.86, 32.04], [-6.19, 1.87, 30.86], [-4.75, 0.52, 43.86], [-1.89, 0.52, 42.76], [-4.75, 0.53, 41.57], [-3.32, 1.89, 40.32], [-3.32, 4.64, 39.13], [-3.32, 1.89, 38.01], [-1.9, 0.52, 36.76], [-4.75, 0.52, 35.63], [-1.89, 0.53, 34.45], [-3.32, 4.64, 33.22], [-3.32, 1.89, 31.92], [-3.35, 4.63, 30.91]], "relaxed_positions_A": [[-11.08, 0.91, 6.54], [-12.67, 1.83, 8.1], [-11.09, 0.91, 9.67], [-12.67, 1.83, 12.72], [-11.09, 0.91, 14.28], [-12.67, 1.83, 15.84], [-11.09, 0.91, 18.93], [-12.67, 1.83, 20.49], [-11.09, 0.91, 22.05], [-12.66, 1.84, 25.06], [-11.08, 0.93, 26.64], [-12.68, 1.84, 28.18], [-7.92, 0.91, 6.54], [-9.5, 1.83, 8.1], [-7.92, 0.91, 9.67], [-9.5, 1.83, 12.72], [-7.92, 0.91, 14.28], [-9.5, 1.83, 15.84], [-7.92, 0.91, 18.93], [-9.5, 1.83, 20.49], [-7.92, 0.91, 22.05], [-9.51, 1.84, 25.08], [-7.92, 0.93, 26.63], [-9.5, 1.84, 28.21], [-9.5, 3.66, 6.54], [-11.09, -0.92, 8.1], [-9.5, 3.66, 9.67], [-11.09, -0.91, 12.72], [-9.5, -1.83, 14.28], [-11.09, -0.91, 15.84], [-9.5, -1.83, 18.93], [-11.09, -0.91, 20.49], [-9.5, -1.83, 22.05], [-11.08, -0.9, 25.07], [-9.5, 3.67, 26.64], [-11.1, -0.9, 28.21], [-4.75, 0.91, 6.54], [-6.34, 1.83, 8.1], [-4.75, 0.91, 9.67], [-6.33, 1.83, 12.72], [-4.75, 0.91, 14.28], [-6.33, 1.83, 15.84], [-4.75, 0.91, 18.93], [-6.33, 1.83, 20.49], [-4.75, 0.91, 22.05], [-6.33, 1.83, 25.06], [-4.75, 0.93, 26.63], [-6.33, 1.84, 28.17], [-6.33, 3.66, 6.54], [-7.92, -0.92, 8.1], [-6.33, 3.66, 9.67], [-7.92, -0.91, 12.72], [-6.33, 3.66, 14.28], [-7.92, -0.91, 15.84], [-6.33, 3.66, 18.93], [-7.92, -0.91, 20.49], [-6.33, 3.66, 22.05], [-7.93, -0.9, 25.06], [-6.33, 3.67, 26.61], [-7.91, -0.9, 28.19], [-1.58, 0.91, 6.54], [-3.17, 1.83, 8.1], [-1.58, 0.91, 9.67], [-3.17, 1.83, 12.72], [-1.58, 0.91, 14.28], [-3.17, 1.83, 15.84], [-1.58, 0.91, 18.93], [-3.17, 1.83, 20.49], [-1.58, 0.91, 22.05], [-3.17, 1.84, 25.08], [-1.58, 0.93, 26.64], [-3.17, 1.84, 28.21], [-3.17, 3.66, 6.54], [-4.75, 4.57, 8.1], [-3.17, 3.66, 9.67], [-4.75, 4.57, 12.72], [-3.17, 3.66, 14.28], [-4.75, 4.57, 15.84], [-3.17, 3.66, 18.93], [-4.75, 4.57, 20.49], [-3.17, 3.66, 22.05], [-4.74, 4.58, 25.07], [-3.17, 3.67, 26.64], [-4.76, -0.9, 28.19], [-12.67, -1.83, 6.54], [-0.0, 1.83, 8.1], [-12.67, -1.83, 9.67], [0.0, 1.83, 12.72], [-12.67, -1.83, 14.28], [0.0, 1.83, 15.84], [-12.67, -1.83, 18.93], [0.0, 1.83, 20.49], [-12.67, -1.83, 22.05], [-0.0, 1.84, 25.06], [-12.67, -1.82, 26.62], [0.01, 1.84, 28.17], [-14.25, 0.91, 6.54], [-1.58, 4.57, 8.1], [-14.25, 0.91, 9.67], [-1.58, 4.57, 12.72], [0.0, 3.66, 14.28], [-1.58, 4.57, 15.84], [0.0, 3.66, 18.93], [-1.58, 4.57, 20.49], [0.0, 3.66, 22.05], [-1.59, 4.58, 25.07], [-0.0, 3.67, 26.62], [-1.57, 4.58, 28.2], [-10.45, 0.5, 44.05], [-7.6, 0.51, 42.95], [-10.45, 0.51, 41.76], [-9.02, 1.88, 40.51], [-9.02, -0.86, 39.32], [-9.02, 1.88, 38.2], [-7.6, 0.5, 36.95], [-10.45, 0.5, 35.85], [-7.6, 0.51, 34.65], [-9.03, -0.87, 33.44], [-9.02, 1.88, 32.24], [-9.02, -0.87, 31.17], [-1.9, 3.25, 44.05], [-13.3, 0.51, 42.95], [-1.9, 3.25, 41.76], [-0.47, 4.62, 40.51], [-0.47, 1.88, 39.32], [-0.47, 4.62, 38.2], [-13.3, 0.5, 36.95], [-1.9, 3.25, 35.85], [-13.3, 0.5, 34.65], [-0.48, 1.88, 33.45], [-0.47, 4.62, 32.27], [-0.46, 1.88, 31.16], [-13.3, -2.24, 44.05], [-10.45, 3.25, 42.95], [-13.3, -2.23, 41.76], [-11.87, -0.86, 40.51], [-11.87, 1.88, 39.32], [-11.87, -0.86, 38.2], [-10.45, 3.24, 36.95], [-13.3, -2.24, 35.84], [-10.45, 3.25, 34.65], [-11.87, 1.87, 33.45], [-11.87, -0.87, 32.25], [-11.88, 1.87, 31.16], [-7.6, 3.25, 44.05], [-4.75, 3.25, 42.95], [-7.6, 3.25, 41.76], [-6.17, -0.86, 40.51], [-6.17, 1.88, 39.32], [-6.17, -0.86, 38.2], [-4.75, 3.24, 36.95], [-7.6, 3.25, 35.85], [-4.74, 3.25, 34.65], [-6.17, 1.88, 33.45], [-6.17, -0.87, 32.28], [-6.18, 1.88, 31.16], [-4.75, 0.5, 44.05], [-1.9, 0.51, 42.95], [-4.75, 0.51, 41.76], [-3.32, 1.88, 40.51], [-3.32, 4.62, 39.32], [-3.32, 1.88, 38.2], [-1.9, 0.5, 36.95], [-4.75, 0.5, 35.84], [-1.9, 0.51, 34.65], [-3.32, 4.62, 33.44], [-3.32, 1.87, 32.22], [-3.32, 4.61, 31.16]], "largest_force_eV_per_A": 0.049}, "run_times": ["structure search with the learned potential PET-MAD and D3 (168 atoms): 144 s on 16 vCPUs (Intel Xeon).", "r²SCAN+rVV10 potentials and edges of a bulk crystal in our DFT code (6 atoms): 7 s on 16 vCPUs (AMD EPYC).", "HSE06 band edges of a bulk crystal in our DFT code (6 atoms): 10 s on 16 vCPUs (AMD EPYC).", "r²SCAN+rVV10 relaxation of a slab in our DFT code, 3 runs (60 to 168 atoms): 48 to 662 s each on 16 vCPUs (AMD EPYC).", "r²SCAN+rVV10 single point of a slab in our DFT code, 3 runs (60 to 168 atoms): 41 to 246 s each on 16 vCPUs (AMD EPYC, Intel Xeon)."]}